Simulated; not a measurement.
{"material": "Pm-3m PrB₆(111) on I4₁/amd TbPO₄(110)", "family": "metals on semiconductors and insulators", "design": {"substrate": "TbPO4", "film": "PrB6", "fit": 1}, "method": "One abrupt interface between two stoichiometric slabs in vacuum, at 0 K, with the film strained to the substrate. Indices are on the axes of each space group's standard setting. Each crystal was relaxed beforehand in r²SCAN+rVV10 in VASP. The learned potential PET-MAD ranked its faces and endings, and with D3 chose the arrangement, and but for magnetic metals and some other magnets set the film's thinning and inner displacements and each slab's far face, which DFT holds as they are. r²SCAN+rVV10 in our DFT code (PAW, 480 eV, dipole correction) relaxed up to 6 Å on each side of the interface, and the same atoms of each slab alone, for up to three pairs of endings. The values are those of the pair with the highest work of separation less the cost of its two cuts, which is the potential's less what the bare slabs gain in DFT. Band edges are those of the unstrained bulk crystals in HSE06, plus any spin–orbit shift from r²SCAN in VASP, lined up by the atoms' potentials in each slab's middle, and followed to the interface along any field there.", "check_against_measurements": {"summary": "The barriers were compared with published measurements on 249 pairs, whatever face was measured and with a pair's two barriers related by its measured gap, and were 0.45 eV off for electrons and 0.53 for holes (root mean square), with the largest misses on wide gaps. Their differences between two substrates under one metal beat predicting none, though for electrons only narrowly without the gaps of over 5 eV, but those between two metals on one substrate didn't: they were 0.44 eV off against 0.38, though 70% of those measured at 0.2 eV or more had the right sign. The works were compared with those of 62 pairs, mostly from liquid drops on ceramics or glass and then raised by 28% (the median by which the solid metals' calculated surface energies exceed their liquids' measured surface tensions), and were 0.76 J/m² too high on average, most of all on nitrides, SiC and diamond, and their differences were worse than predicting none (1.04 against 0.54 J/m²). The dipole is unchecked. Where two metals' barriers were calculated to differ by 0.65 eV or more, the measured difference was typically a third of that, so a ranking of metals is the calculation's, and may not hold in real contacts. The 25 electron barriers that were calculated at 0.6 eV or less, with 1.5 eV or more for holes, were 0.5 eV too low on average. About a fifth of the library was added after this comparison: most of its magnets, ordered alloys and semimetals, every crystal of over 24 atoms, and those with Pr, Nd or a noble gas. Eleven electron barriers with those metals, seven of them Cr's, were then 0.77 eV off, or 0.43 without Cr on BN, which was 2.2 eV too low. Three more were stopped unfinished.", "properties": {"electron barrier": {"bar": "missed, with an error in a change of substrate of 0.63 eV, against a bar of 0.40 and 1.31 for predicting no change", "least_change_taken_as_resolved": "0.65 eV"}, "hole barrier": {"bar": "missed, with an error in a change of substrate of 0.80 eV, against a bar of 0.40 and 1.71 for predicting no change", "least_change_taken_as_resolved": "0.8 eV"}}, "failed": {"a barrier's change between two metals on one substrate": "an error of 0.44 eV, against a bar of 0.40 and 0.38 for predicting no change", "work of separation": "an error in a change of 1.04 J/m², against a bar of 0.45 and 0.54 for predicting no change"}}, "known_limit": "Against measurements of liquid metals on crystals with a gap, this method's works of separation did worse than predicting no change. They are those of ideal, clean faces, and can be many times the measured ones, above all on diamond, SiC and nitrides. Where our DFT code holds a lanthanide's 4f shell in the core, it uses pslibrary's PAW files with an added f projector. That projector was set by agreement with VASP, so a repeat in VASP isn't wholly independent.", "warnings": ["The 4f electrons of Pr and Tb are held in the core, as for a trivalent atom, by pslibrary's PAW files with an added f projector that was set by agreement with VASP.", "Nothing tests how far the two crystals would react in time, or whether this interface could be grown. Other faces, endings or oxygen contents can give very different values."], "substrate": {"formula": "TbPO4", "space_group": "I4_1/amd", "lattice_lengths_A": [6.882, 6.882, 6.04], "face": "(110)", "cells_in_the_ending": 1, "outer_planes_before_relaxing": "O₂, TbP at 0.9 Å, O₂ at 1.7 Å, O₂ at 2.4 Å", "on_the_relaxed_bare_face": "each element's outermost atom lies at a depth of 0.0 Å for O, 0.8 Å for P and 1.0 Å for Tb", "hse06_gap_eV": 7.91, "r2scan_rvv10_gap_without_spin_orbit_coupling_eV": 6.7, "spin_orbit_coupling_included": true, "bare_ionisation_energy_eV": 8.93, "bare_electron_affinity_eV": 1.02}, "film": {"formula": "PrB6", "space_group": "Pm-3m", "lattice_lengths_A": [4.135, 4.135, 4.135], "face": "(111)", "cells_in_the_ending": 1, "outer_planes_before_relaxing": "B₃, Pr at 0.5 Å, B₃ at 1.0 Å, B₃ at 2.4 Å", "on_the_relaxed_bare_face": "each element's outermost atom lies at a depth of 0.0 Å for B and 0.5 Å for Pr", "note": "The lattice lengths are the unstrained crystal's, and the bare levels the strained film's.", "bare_work_function_eV": 4.04}, "fit": "1 cell of PrB₆(111) on 1 of TbPO₄(110), with [1-10] along [1-1-1], in 29.4 Å² and 83 atoms; the film is strained by +3.3% and −3.9% in the plane and +0.2% along its normal", "values": {"electron_barrier_eV": 2.67, "hole_barrier_eV": 5.24, "work_of_separation_J_per_m2": 1.01, "shortest_distance_across_A": 1.73, "interface_dipole_eV": 0.35}, "standard_errors": {}, "definitions": {"electron_barrier_eV": "The substrate's conduction edge less the Fermi level.", "hole_barrier_eV": "The Fermi level less the substrate's valence edge.", "work_of_separation_J_per_m2": "The energy to part the interface into two relaxed slabs, with the film still strained.", "shortest_distance_across_A": "The shortest distance between an atom of the substrate and one of the film.", "interface_dipole_eV": "How far joining raises the film's levels against the substrate's, from where a common vacuum level puts them."}, "search": ["the learned potential PET-MAD, with D3's dispersion, relaxed 32 placings, and has a work of separation of 1.06 J/m² for this one", "TbPO₄ ends, before relaxing and in one cell of its face, in O₂, TbP at 0.9 Å, O₂ at 1.7 Å, O₂ at 2.4 Å", "PrB₆ ends, before relaxing and in one cell of its face, in B₃, Pr at 0.5 Å, B₃ at 1.0 Å, B₃ at 2.4 Å", "the potential has no spin, and was given Y in place of Tb and La in place of Pr"], "other_endings": [], "bonding": "shortest distance across 1.73 Å (B–O, the film's atom first); contacts within 1.17 times their covalent radii and 0.7 Å of both atoms' shortest: B–O 3.4 per nm² at 1.73 Å, Pr–O 3.4 per nm² at 2.44 Å, B–Tb 6.8 per nm² at 2.73–2.87 Å", "structure": {"cell_A": [[5.727, 0.0, 0.0], [-2.543, 5.132, 0.0], [0.0, 0.0, 44.8]], "symbols": "O O Tb P O O O O Tb P O O O O Tb P O O O O Tb P O O O O Tb P O O O O Tb P O O O O Tb P O O O O Tb P O O B B B Pr B B B B B B Pr B B B B B B Pr B B B B B B Pr B B B B B B Pr B B B", "substrate_atoms": 48, "positions_from_the_learned_potential_A": [[4.51, 1.26, 6.97], [-1.32, 3.86, 6.96], [0.32, 5.13, 7.96], [4.46, 2.56, 7.76], [3.18, 2.29, 8.65], [-0.0, 2.85, 8.66], [1.24, 0.35, 9.46], [1.94, 4.79, 9.47], [1.59, 2.57, 10.28], [5.73, 0.0, 10.31], [-0.21, 1.27, 11.16], [3.39, 3.87, 11.15], [0.53, 3.87, 11.87], [2.65, 1.26, 11.87], [-1.27, 2.57, 12.72], [2.86, 0.0, 12.72], [-0.91, 4.77, 13.57], [4.09, 0.36, 13.57], [2.82, 2.93, 14.3], [0.36, 2.2, 14.3], [-0.0, 0.0, 15.15], [1.59, 2.57, 15.15], [1.37, 3.83, 16.01], [1.81, 1.3, 16.01], [4.68, 1.3, 16.74], [-1.49, 3.83, 16.74], [2.86, 0.0, 17.59], [-1.27, 2.57, 17.59], [3.23, 2.2, 18.44], [-0.04, 2.93, 18.44], [1.23, 0.36, 19.17], [1.96, 4.77, 19.17], [1.59, 2.57, 20.02], [0.0, 0.0, 20.02], [-0.21, 1.26, 20.9], [3.4, 3.87, 20.89], [0.57, 3.87, 21.66], [2.63, 1.25, 21.65], [4.45, 2.57, 22.4], [0.32, 5.13, 22.5], [-0.91, 4.74, 23.34], [4.07, 0.4, 23.38], [2.8, 3.01, 23.99], [0.32, 2.18, 24.05], [-2.53, 5.13, 24.88], [1.59, 2.55, 24.83], [1.3, 3.81, 25.71], [1.91, 1.29, 25.62], [3.54, 1.41, 37.84], [1.94, 1.44, 37.84], [2.68, 0.03, 37.84], [2.88, 4.4, 37.42], [-0.95, 2.21, 37.1], [0.75, 2.19, 37.08], [-0.03, 3.7, 37.11], [0.78, 3.2, 35.61], [-0.93, 3.23, 35.63], [-0.14, 1.7, 35.61], [2.63, 1.01, 35.06], [1.95, 3.94, 34.64], [3.69, 3.91, 34.63], [5.44, 0.33, 34.64], [-1.99, 4.93, 33.19], [2.01, 4.97, 33.2], [2.78, 3.42, 33.19], [-0.15, 2.73, 32.68], [1.72, 0.53, 32.2], [3.45, 0.52, 32.19], [2.65, 2.05, 32.2], [3.5, 1.55, 30.77], [1.76, 1.56, 30.77], [2.56, 0.02, 30.75], [2.84, 4.49, 30.26], [-1.06, 2.27, 29.79], [0.67, 2.24, 29.75], [-0.11, 3.78, 29.76], [0.68, 3.23, 28.29], [-1.04, 3.26, 28.31], [-0.28, 1.74, 28.31], [2.57, 1.02, 27.97], [1.81, 3.95, 27.22], [3.49, 4.0, 27.51], [5.29, 0.28, 27.55]], "relaxed_positions_A": [[4.51, 1.26, 6.97], [-1.32, 3.86, 6.96], [0.32, 5.13, 7.96], [4.46, 2.56, 7.76], [3.18, 2.29, 8.65], [-0.0, 2.85, 8.66], [1.24, 0.35, 9.46], [1.94, 4.79, 9.47], [1.59, 2.57, 10.28], [5.73, 0.0, 10.31], [-0.21, 1.27, 11.16], [3.39, 3.87, 11.15], [0.53, 3.87, 11.87], [2.65, 1.26, 11.87], [-1.27, 2.57, 12.72], [2.86, 0.0, 12.72], [-0.91, 4.77, 13.57], [4.09, 0.36, 13.57], [2.82, 2.93, 14.3], [0.36, 2.2, 14.3], [0.0, 0.0, 15.15], [1.59, 2.57, 15.15], [1.37, 3.83, 16.01], [1.81, 1.3, 16.01], [4.68, 1.3, 16.74], [-1.49, 3.83, 16.74], [2.86, 0.0, 17.59], [-1.27, 2.57, 17.59], [3.23, 2.2, 18.44], [-0.04, 2.93, 18.44], [1.23, 0.36, 19.17], [1.96, 4.77, 19.17], [1.59, 2.57, 20.02], [0.0, 0.0, 20.02], [-0.22, 1.26, 20.87], [3.41, 3.87, 20.87], [0.56, 3.87, 21.63], [2.63, 1.26, 21.62], [4.46, 2.57, 22.45], [0.32, 5.13, 22.49], [-0.91, 4.75, 23.33], [4.09, 0.39, 23.34], [2.82, 2.99, 24.02], [0.34, 2.17, 24.04], [-2.53, 5.13, 24.93], [1.59, 2.56, 24.86], [1.29, 3.83, 25.7], [1.88, 1.31, 25.68], [3.59, 1.41, 37.89], [1.99, 1.44, 37.88], [2.73, 0.03, 37.89], [2.93, 4.4, 37.47], [-0.9, 2.21, 37.15], [0.8, 2.19, 37.12], [0.02, 3.7, 37.16], [0.83, 3.21, 35.66], [-0.88, 3.23, 35.68], [-0.09, 1.7, 35.66], [2.68, 1.01, 35.11], [2.0, 3.94, 34.69], [3.74, 3.91, 34.67], [5.49, 0.33, 34.68], [-1.94, 4.93, 33.24], [2.06, 4.97, 33.25], [2.83, 3.42, 33.24], [-0.1, 2.74, 32.73], [1.75, 0.54, 32.26], [3.5, 0.52, 32.25], [2.69, 2.06, 32.27], [3.54, 1.55, 30.84], [1.79, 1.58, 30.83], [2.6, 0.03, 30.81], [2.87, 4.51, 30.32], [-1.05, 2.29, 29.86], [0.69, 2.26, 29.82], [-0.09, 3.8, 29.83], [0.68, 3.25, 28.34], [-1.05, 3.3, 28.41], [-0.26, 1.74, 28.39], [2.55, 1.05, 28.02], [1.83, 3.99, 27.33], [3.49, 4.01, 27.56], [5.27, 0.29, 27.6]], "largest_force_eV_per_A": 0.045}, "run_times": ["structure search with the learned potential PET-MAD and D3 (83 atoms): 234 s on 16 vCPUs (AMD EPYC).", "r²SCAN+rVV10 potentials and edges of a bulk crystal in our DFT code (12 atoms): 5 s on 16 vCPUs (AMD EPYC).", "HSE06 band edges of a bulk crystal in our DFT code (12 atoms): 36 s on 16 vCPUs (AMD EPYC).", "r²SCAN+rVV10 relaxation of a slab in our DFT code, 3 runs (35 to 83 atoms): 53 to 767 s each on 16 vCPUs (Intel Xeon).", "r²SCAN+rVV10 single point of a slab in our DFT code, 3 runs (35 to 83 atoms): 48 to 133 s each on 16 vCPUs (Intel Xeon)."]}